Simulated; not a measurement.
{"film": "amorphous In–Ga–Zn oxide (In:Ga:Zn = 1:3:2)", "defect": "one H in an oxygen vacancy", "series": "Single H atoms in oxygen vacancies in amorphous In–Ga–Zn oxide (In:Ga:Zn = 1:3:2), from site to site", "method": "Plane-wave PAW DFT in our DFT code, at the one k-point (¼, ¼, ¼) and at the film's own fixed lattice. r²SCAN found the structures, with the middle of a smooth cutoff at 330 eV in the searches and then at 540 eV. HSE06, DD-PBE0 and HISS are single points at those structures, at 510 eV. DD-PBE0 has 1/ε∞ = 0.294 of exact exchange, by the film's calculated ε∞, and HISS is a double range-separated hybrid. An even number of electrons was relaxed without spin, and then tested for a lower magnetic state in r²SCAN, but in the hybrids only at saddles with a narrow gap. \"HSE06, relaxed\" is no single point, but has each structure converged again in HSE06. At each charge DFT relaxed starting structures about the site, and for a full shell that stayed there a learned potential proposed more. The lowest form at the site was taken, which needn't be the lowest in the cell. Where hops were searched, it then settled, step by step, into any lower minimum that it reaches with its electrons kept, either over less than 0.2 eV or, if that minimum is no hop away, by a way no higher than its lowest hop. Values are for the settled form unless they say otherwise. Only forms with the H on metal were searched, and a hydroxyl beside trapped electrons may lie lower. Further electrons count as the defect's if a metal within 4.2 Å of the H has a good share of them, so their trap may be a new bond beside it. Some starts at −1 moved metals or an O by 1 to 3 Å to make room for one, and how fast such a form arises is unknown. The learned potential followed up only the first round of those starts, and only where that gave a new or lower form. A hop moves an O or H by over 1.5 Å to another site, or changes what an H is bonded to. It keeps any trapped electrons at every minimum and saddle on its way, and in r²SCAN has a barrier back of at least 0.15 eV. Its barrier is r²SCAN's highest saddle over the start, with no zero-point energy or correction for images. Where it has several, those within 0.1 eV of that one were tested too, and some lower ones, as where its prefactor is large. Its rate adds the waiting time over any of them that lengthens the wait by a quarter or more in some method. An untested one may still be the slowest. A rate is along that one way, and counts no time in any minimum but the start. A hop's end may fall further. A single hop may be undone, so these aren't the activation energies of diffusion. Climbing-image nudged elastic bands (NEBs) ran towards the likeliest neighbouring minima. A saddle was sought at each hump, and any that converged was relaxed down both sides, until saddles, or NEBs with no hump, joined the two ends, or a few rounds had run. The lowest hops found are given, with each sort of end in turn. Rates are from harmonic transition-state theory with quantum modes and no thermal expansion, times Skodje and Truhlar's tunnelling factor for a parabolic barrier. A prefactor is one saddle's rate divided by exp(−barrier/kT), so it includes the zero-point energy, which the barrier leaves out. Every method's rate has r²SCAN's prefactor, in which any other mode within 15 cm⁻¹ of zero counts as 15. The modes are the whole cell's, at the lower cutoff. Structures and charges are r²SCAN's. In, Ga and Zn count as bonded to O within 2.65, 2.35 and 2.5 Å, and to H within 2.45, 2.2 and 2.25. A bond to O is broken or made if it passes that by 0.15 Å on both sides. Coordinates are in Å from the O, the vacant site, the H or the middle of two H.", "film's_making": "The film is modelled by 8 cubic, periodic and stoichiometric cells of 168 atoms, with no surface and no hydrogen of their own. A learned potential cooled each from a melt, at 10 K/ps from 1,900 to 700 K, at no pressure. r²SCAN relaxed the cells to zero pressure, though a cube keeps a shear stress of about 1 GPa, and aged them: it put a vacancy (neutral, and +2) or a proton at each O, or a hydride beside each metal atom, relaxed, undid that and relaxed again, and kept any form that was over 0.04 eV lower with no O–O or metal–metal bond. A wider search can still find lower ones. A sputtered or ALD film isn't made so, and its structure may differ.", "known_errors": "At 34 sites r²SCAN's search was repeated with twice the effort and another seed. Of their 50 lowest barriers, 37 stayed within 0.05 eV. The rest moved by a median of 24%, and three several-fold, mostly as the defect began in another form. At the full cutoff and with opposite finite differences, 12 hops' r²SCAN prefactors moved by 0.08 of a decade (root mean square; 20%), but the harmonic approximation itself wasn't tested. Converged again in cells eight times as large, in r²SCAN at the lower cutoff, 61 barriers moved by 0.10 eV (root mean square; 12% of their mean), and most where the defect rearranges the film widely. Nine more had saddles whose filled level lay over r²SCAN's conduction edge or within 0.3 eV of it, and at least four of those ionised. Even with their electrons kept at the defect, the nine fell by 25% on average (17% in HSE06 at those structures), and two by over 75%. At the same structures, 31 r²SCAN barriers differed in VASP by 0.05 eV (root mean square; 6%). Against the RPA at the same structures, 36 barriers of defects with H were on average 12% lower in r²SCAN, and 7 to 8% in HSE06 and DD-PBE0, while HISS's scattered by 12%. For 24 of bare vacancies, the root mean square difference was 5% in HSE06 and DD-PBE0, 10% in r²SCAN and 14% in HISS.", "lab_check": "We found no measured barrier or rate that is known to be this defect's, so these values are unchecked. Models of films' anneals and transistors' drift that were built on like calculations have missed their tests against measurements.", "cell": {"atoms": "In12 Ga36 Zn24 O96", "side_Å": 12.84, "film's_density_g/cm³": 5.48}, "site": "cell 8, site 108 (GaZn3), an O that was chosen at random, apart from its cell's others", "charges": [{"charge": "+1", "start": {"vacant_O_site_in_the_perfect_film": {"its_metals_(and_how_many_O_each_has)": "Ga at 1.89 Å (5 O), Zn at 1.99 Å (4 O), Zn at 1.99 Å (4 O), Zn at 2.00 Å (4 O)", "Bader_charge_e": -1.31, "electron's_potential_energy_over_the_mean_at_O_eV": 0.15}, "hydrogen_is": "H on metal", "hydrogen": [{"nearest_O_Å": 2.738, "its_metals": "Zn at 1.63 Å (3 O), Zn at 1.73 Å (3 O)", "Bader_charge_e": -0.41}]}, "search": "36 relaxations at neighbouring places, 39 NEBs and 50 saddles", "ionising": "It can give electrons to the conduction band, as it becomes a hydroxyl. In r²SCAN the lowest such way found has its top 1.99 eV over the start. That is only an upper bound, and has no rate, since the band lies well over its true edge at this k-point.", "hops": [{"hop": "H moves among the metals", "saddles_on_the_way": 2, "H_moves_Å": [3.27], "film's_change": {"furthest_move": "O by 2.64 Å", "move_over_0.5_Å": "1 O, 2 Zn and 1 Ga", "bonds_broken": "1 In–O, 1 Ga–O and 3 Zn–O", "bonds_made": "3 Zn–O"}, "saddle": {"its_unstable_mode_moves_most": "O", "hydrogen": [{"nearest_O_Å": 2.566, "its_metals": "Zn at 1.66 Å (3 O), Zn at 1.66 Å (3 O)", "Bader_charge_e": -0.45}], "moving_O's_metals": "Ga at 1.80 Å (5 O), Zn at 1.91 Å (3 O)", "atoms_within_3.5_Å_of_the_moving_O_xyz": "O 0.00 0.00 0.00; Ga 1.40 -1.08 -0.31; Zn -1.63 -0.84 -0.53; H -0.86 -1.90 -1.55; O 2.47 0.35 -1.08; Zn -0.80 0.90 -2.51; O -2.34 0.84 1.32; O 0.78 -2.70 0.58; Ga -0.92 1.72 2.17; O 0.08 2.42 -1.77; O 0.03 2.89 1.14; O -2.63 0.57 -1.76; O -2.28 -2.01 1.05; Ga 1.88 2.02 -1.78; Ga -0.67 -2.89 1.65; O 1.93 -2.39 -1.66", "imaginary_wavenumber_cm⁻¹": 121}, "end": {"hydrogen_is": "H on metal", "hydrogen": [{"nearest_O_Å": 2.383, "its_metals": "Zn at 1.56 Å (3 O), Ga at 1.93 Å (4 O)", "Bader_charge_e": -0.4}]}, "end_over_the_start_eV": {"r²SCAN": -0.18, "HSE06": -0.24, "DD-PBE0": -0.25, "HISS": -0.33, "HSE06, relaxed": -0.24}, "barrier_eV": {"r²SCAN": 0.82, "HSE06": 0.84, "DD-PBE0": 0.87, "HISS": 0.91, "HSE06, relaxed": 0.84}, "barrier's_range_across_methods": {"eV": 0.08, "percent_of_their_mean": 10}, "zero-point_change_eV": -0.04, "rates": {"100 °C": {"prefactor_THz": 28.0, "log10_of_the_rate_per_second": {"r²SCAN": 2.4, "HSE06": 2.1, "DD-PBE0": 1.7, "HISS": 1.2, "HSE06, relaxed": 2.1}, "range_in_decades": 1.1, "H's_rate_over_D's": 1.1}, "250 °C": {"prefactor_THz": 25.0, "log10_of_the_rate_per_second": {"r²SCAN": 5.5, "HSE06": 5.3, "DD-PBE0": 5.0, "HISS": 4.7, "HSE06, relaxed": 5.3}, "range_in_decades": 0.8, "H's_rate_over_D's": 1.0}, "400 °C": {"prefactor_THz": 24.0, "log10_of_the_rate_per_second": {"r²SCAN": 7.2, "HSE06": 7.1, "DD-PBE0": 6.9, "HISS": 6.6, "HSE06, relaxed": 7.1}, "range_in_decades": 0.6, "H's_rate_over_D's": 1.0}}}, {"hop": "H moves among the metals", "saddles_on_the_way": 2, "H_moves_Å": [1.51], "film's_change": {"furthest_move": "O by 2.10 Å", "move_over_0.5_Å": "3 O, 5 Zn and 1 Ga", "bonds_broken": "1 In–O, 1 Ga–O and 5 Zn–O", "bonds_made": "4 Zn–O"}, "saddle": {"its_unstable_mode_moves_most": "O", "hydrogen": [{"nearest_O_Å": 2.472, "its_metals": "Zn at 1.72 Å (3 O), Ga at 1.84 Å (4 O), Zn at 2.15 Å (3 O)", "Bader_charge_e": -0.5}], "moving_O's_metals": "Ga at 1.82 Å (4 O), Zn at 1.88 Å (4 O)", "atoms_within_3.5_Å_of_the_moving_O_xyz": "O 0.00 0.00 0.00; Ga 1.24 -1.12 -0.72; Zn -1.75 -0.62 -0.33; H 0.04 -1.32 -2.09; Zn -0.63 0.69 -2.48; O -2.27 0.80 1.29; O 2.52 0.25 -1.14; Ga -0.78 1.65 2.11; O 0.80 -2.68 0.36; O 0.20 2.32 -1.84; O 0.17 2.83 1.07; O -2.52 0.54 -1.78; O -2.19 -2.03 1.02; Ga -0.54 -2.90 1.56; Ga 2.00 1.95 -1.84; O 0.46 0.95 3.31", "imaginary_wavenumber_cm⁻¹": 120}, "end": {"hydrogen_is": "H on metal", "hydrogen": [{"nearest_O_Å": 2.363, "its_metals": "Zn at 1.70 Å (3 O), Ga at 1.72 Å (4 O)", "Bader_charge_e": -0.47}]}, "end_over_the_start_eV": {"r²SCAN": 0.49, "HSE06": 0.47, "DD-PBE0": 0.48, "HISS": 0.49, "HSE06, relaxed": 0.47}, "barrier_eV": {"r²SCAN": 1.02, "HSE06": 1.0, "DD-PBE0": 1.02, "HISS": 1.08, "HSE06, relaxed": 1.01}, "barrier's_range_across_methods": {"eV": 0.08, "percent_of_their_mean": 8}, "zero-point_change_eV": -0.03, "rates": {"100 °C": {"prefactor_THz": 11.0, "log10_of_the_rate_per_second": {"r²SCAN": -0.7, "HSE06": -0.4, "DD-PBE0": -0.8, "HISS": -1.6, "HSE06, relaxed": -0.5}, "range_in_decades": 1.1, "H's_rate_over_D's": 1.2}, "250 °C": {"prefactor_THz": 9.3, "log10_of_the_rate_per_second": {"r²SCAN": 3.2, "HSE06": 3.4, "DD-PBE0": 3.1, "HISS": 2.5, "HSE06, relaxed": 3.3}, "range_in_decades": 0.8, "H's_rate_over_D's": 1.1}, "400 °C": {"prefactor_THz": 8.5, "log10_of_the_rate_per_second": {"r²SCAN": 5.3, "HSE06": 5.5, "DD-PBE0": 5.3, "HISS": 4.8, "HSE06, relaxed": 5.4}, "range_in_decades": 0.6, "H's_rate_over_D's": 1.1}}}, {"hop": "from H on metal to a hydroxyl", "saddles_on_the_way": 2, "H_moves_Å": [2.56], "film's_change": {"furthest_move": "Zn by 1.20 Å", "move_over_0.5_Å": "3 Zn and 4 O", "bonds_broken": "1 In–O and 5 Zn–O", "bonds_made": "2 Ga–O and 4 Zn–O"}, "saddle": {"its_unstable_mode_moves_most": "H", "hydrogen": [{"nearest_O_Å": 1.334, "next_O_Å": 2.55, "between_those_O_Å": 3.37, "nearest_O's_metals": "Ga at 1.85 Å (4 O), Zn at 1.92 Å (4 O), Zn at 2.17 Å (4 O)", "its_metals": "Zn at 1.90 Å (3 O), Zn at 2.05 Å (3 O), Zn at 2.21 Å (4 O)", "Bader_charge_e": 0.14}], "atoms_within_3.5_Å_of_the_moving_H_xyz": "H 0.00 0.00 0.00; O -0.33 -0.80 -1.01; Zn 0.49 0.58 1.75; Zn 0.85 1.85 -0.31; Zn 1.52 -1.31 -0.92; O -1.01 2.34 0.01; Ga -1.68 -2.01 -0.63; O 1.19 1.35 -2.19; Zn -0.32 0.19 -2.94; O 2.98 -0.82 0.35; O -0.32 -0.69 3.13; O 1.46 -3.06 0.03", "imaginary_wavenumber_cm⁻¹": 1314}, "end": {"hydrogen_is": "a hydroxyl", "hydrogen": [{"nearest_O_Å": 0.983, "next_O_Å": 2.12, "between_those_O_Å": 3.09, "nearest_O's_metals": "Ga at 1.88 Å (4 O), Zn at 2.03 Å (4 O), Zn at 2.36 Å (4 O)", "Bader_charge_e": 0.6}], "trapped_electrons": {"of_the_highest_filled_level": "Zn with 3 O has 21% (and gains 0.61 e), Zn with 3 O has 16% (and gains 0.42 e), Zn with 4 O has 6% (and gains 0.09 e)", "closest_of_those_metals": "Zn–Zn at 2.39 Å, against 2.76 in the perfect film"}}, "end_over_the_start_eV": {"r²SCAN": 0.49, "HSE06": 0.51, "DD-PBE0": 0.64, "HISS": 0.95, "HSE06, relaxed": 0.5}, "barrier_eV": {"r²SCAN": 1.14, "HSE06": 1.23, "DD-PBE0": 1.35, "HISS": 1.63, "HSE06, relaxed": 1.23}, "barrier's_range_across_methods": {"eV": 0.48, "percent_of_their_mean": 37}, "zero-point_change_eV": -0.12, "rates": {"100 °C": {"prefactor_THz": 890.0, "log10_of_the_rate_per_second": {"r²SCAN": -0.5, "HSE06": -1.7, "DD-PBE0": -3.3, "HISS": -7.0, "HSE06, relaxed": -1.7}, "range_in_decades": 6.5, "H's_rate_over_D's": 4.7}, "250 °C": {"prefactor_THz": 190.0, "log10_of_the_rate_per_second": {"r²SCAN": 3.3, "HSE06": 2.4, "DD-PBE0": 1.3, "HISS": -1.4, "HSE06, relaxed": 2.4}, "range_in_decades": 4.7, "H's_rate_over_D's": 2.4}, "400 °C": {"prefactor_THz": 110.0, "log10_of_the_rate_per_second": {"r²SCAN": 5.5, "HSE06": 4.8, "DD-PBE0": 3.9, "HISS": 1.8, "HSE06, relaxed": 4.8}, "range_in_decades": 3.6, "H's_rate_over_D's": 1.9}}}]}], "note_on_the_runs": "A run of rough relaxations has up to four, with the time of all and the steps of the longest.", "run_times": ["rough r²SCAN relaxations of a search, in our DFT code, 9 runs (168 atoms): 412 to 594 s each on 8 vCPUs (AMD EPYC).", "rough r²SCAN bands, with their saddles and descents, in our DFT code, 39 runs (168 atoms): 87 to 2,799 s each on 8 vCPUs (AMD EPYC, Intel Xeon).", "r²SCAN saddle search and single point, in our DFT code, 4 runs (168 atoms): 253 to 322 s each on 8 vCPUs (AMD EPYC).", "single points in HSE06, DD-PBE0, HISS, with the search for lower states, in our DFT code, 6 runs (168 atoms): 38 to 69 s each on one H200.", "HSE06 saddle search and single point, in our DFT code, 3 runs (168 atoms): 25 to 34 s each on one H200.", "r²SCAN relaxation and single point, in our DFT code, 3 runs (168 atoms): 218 to 270 s each on 8 vCPUs (AMD EPYC).", "HSE06 relaxation and single point, in our DFT code, 3 runs (168 atoms): 26 to 28 s each on one H200.", "the whole cell's rough r²SCAN force constants, by finite differences, in our DFT code, 4 runs (168 atoms): 151 to 182 s each on one H200."]}